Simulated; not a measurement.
{"formula": "Ca2YRuO6", "space_group": "Pc", "property": "magnetic ordering temperature, exchange couplings and magnons", "method": {"name": "r²SCAN fit to collinear orders' energies, with a classical Monte Carlo", "program": "The DFT code and UppASD 6.0.2", "known_error": "On insulators in our tests, it came within a quarter of the measured ordering temperature for 8 of 17, and was mostly too high."}, "notes": ["The couplings are from the energies of collinear orders, with the relaxed crystal held. 21 runs were made, in cells of up to 40 atoms. The k-meshes have 18 to 36 points.", "The magnons are from linear spin-wave theory without anisotropy.", "The Curie–Weiss temperature is much rougher than an ordering temperature, and can have the wrong sign where couplings compete.", "A coupling's neighbours are the number of such pairs that an atom of its first site has, on average.", "With the same couplings, quantum spins S would have mean-field and Curie–Weiss temperatures (S + 1)/S times as large as these classical ones.", "The remaining notes are on the crystal's structure and ground state.", "r²SCAN can choose the wrong magnetic order, or give one to a crystal that really has none."], "caution": "Some of these results are doubtful; see the notes after them.", "values": {"neel_temperature_K": 15, "mean_field_temperature_K": 33, "curie_weiss_temperature_K": -89, "model_keeps_the_order": true, "magnon_bandwidth_meV": 7.2, "fastest_magnon_speed_km_per_s": 3.4, "slowest_magnon_speed_km_per_s": 2.7, "mean_spins_with_what_they_induce_μB": {"Ru": 3.0}, "chief_couplings": [{"pair": "Ru–Ru", "distance_Å": 5.47, "neighbours": 2, "spins": "opposed", "J_meV": -1.2}, {"pair": "Ru–Ru", "distance_Å": 5.63, "neighbours": 2, "spins": "opposed", "J_meV": -3.04}, {"pair": "Ru–Ru", "distance_Å": 5.63, "neighbours": 2, "spins": "parallel", "J_meV": -2.07}, {"pair": "Ru–Ru", "distance_Å": 5.63, "neighbours": 2, "spins": "opposed", "J_meV": -1.48}, {"pair": "Ru–Ru", "distance_Å": 5.63, "neighbours": 2, "spins": "parallel", "J_meV": -1.06}, {"pair": "Ru–Ru", "distance_Å": 5.81, "neighbours": 2, "spins": "opposed", "J_meV": -2.11}, {"pair": "Ru–Ru", "distance_Å": 7.95, "neighbours": 2, "spins": "opposed", "J_meV": -0.08}, {"pair": "Ru–Ru", "distance_Å": 7.98, "neighbours": 2, "spins": "parallel", "J_meV": -0.5}]}, "measured": ["Measured on Ca2YRuO6 (double perovskite, P21/c): Néel temperature 14 K."], "structure": {"cell": {"a": 5.469, "b": 5.807, "c": 9.655, "beta": 124.6}, "sites": [["Ca", "2a", 0, 0.1899, 0], ["Ca", "2a", 0.2642, 0.2419, 0.746], ["Y", "2a", 0.5301, 0.318, 0.4901], ["Ru", "2a", 0.7632, 0.2495, 0.2459], ["O", "2a", 0.1267, 0.1922, 0.4729], ["O", "2a", 0.4179, 0.3137, 0.0184], ["O", "2a", 0.5272, 0.0804, 0.3049], ["O", "2a", 0.662, 0.4758, 0.8226], ["O", "2a", 0.8441, 0.0392, 0.6699], ["O", "2a", 0.9942, 0.4343, 0.1924]], "relaxed_in": "r²SCAN", "starting_structure": "a guess, made by putting other elements into another crystal's structure, and relaxing or resizing it with learned potentials"}, "ground_state": {"method": "r²SCAN", "program": "dft", "energy_above_hull_meV_per_atom": 13, "magnetic_order": "antiferromagnetic"}, "notes_on_the_results": {"notes": ["They are fitted to E = −Σ J e·e over pairs of unit vectors, so a positive J favours parallel spins. There are 8 couplings, out to 8.0 Å, which take in those of longer bonds. The fit has no separate term for one bond within that reach, at 7.98 Å, so its coupling is either missing or taken in by others. The fit misses the energies by 0.06 meV per spin, where those energies span 16 meV per spin.", "All of one atom's couplings add up to: Ru +8.56 meV. In such a sum each counts as positive where it favours this order. In the model, parallel spins lie 16 meV per spin above this order, with the structure held.", "In the model this order is stable against every small turn, so no spiral, canting or other order lies lower.", "Couplings that oppose this order cancel 46% of those that favour it. The Monte Carlo's figure is sensitive to errors in that share.", "The remaining notes are on the crystal's structure and ground state.", "Without a U, the gap in r²SCAN of a compound with moments on an open d shell can be several times too narrow.", "The ground state leaves out spin–orbit coupling, which is strong on Ru, and can change or remove the moments, and with them the order and any gap."]}, "run_times": {"this_property": ["r²SCAN single point, 20 runs (spin-polarised): from 13 s (20 atoms, 36 k-points) to 44 s (40 atoms, 18 k-points) on 16 vCPUs, summing to 8.1 min.", "r²SCAN single point (20 atoms, 36 k-points, spin-polarised): 30 s on 4 vCPUs (AMD EPYC).", "UppASD, classical Heisenberg Monte Carlo temperature scan with the model's ground state and spin waves (4 spins and 32 couplings per cell, supercells of some thousands of spins): 31 s on 16 vCPUs (AMD EPYC).", "Together these used 2.3 vCPU-hours."]}}